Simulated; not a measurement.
{"series": "Local modes of C_O–Zn_Al in α-Al₂O₃, by charge", "what_changes": "the charge", "about": "These values are gathered from the members' own records, and the series may have further members that aren't given here. A pair of members is compared in the methods that have both. The methods disagree on it if two put it in opposite orders, each by more than any stated margin, and it's otherwise too close to tell if one is within that margin. Signs are counted likewise. A percentage is null where the mean size is within the margin. Agreement between methods doesn't show that they're right.", "quantities": [{"quantity": "the harmonic wavenumber of the highest local vibrational mode of the defect's light atoms and their neighbours, in cm⁻¹", "methods_and_checks": ["Plane-wave PAW DFT in VASP, by finite displacements, in cells of 64 to 224 sites. Each method relaxes the defect itself, on one fixed lattice. A mode counts as local only outside the host's phonon bands, so a defect with none may still vibrate faster than one whose mode lies in a gap between them. Another method's value is for the mode that is highest in r²SCAN, though it may not be that method's own highest. It's r²SCAN's value times their ratio, which may be from a smaller cell or fewer k-points. A small v is a vacancy. For modes of heavier atoms, r²SCAN passed a check against 45 measured lines in semiconductors, with none in an oxide. It found no mode for one. Its harmonic values of the rest were 2.0% off on average and 9% at worst, and its changes between defects in one host were 8% off, with the right sign in 269 of the 270 that were over 3%. HSE06 was about 2% off, and PBEsol and RPBE 3 to 4% too low."], "members": [{"member": "+1", "note": "In r²SCAN it lies 4% above the host's phonon bands, but so near them that the longest longitudinal optical waves, which the cell lacks, may reach it. The light atom with the largest share is C (52%), which is nearest to O at 1.55 Å and O at 1.57 Å.", "r²SCAN": 908.0, "HSE06": 947.0, "PBEsol": 905.0, "RPBE": 903.0}, {"member": "+2", "note": "In r²SCAN it lies 17% above the host's phonon bands. The light atom with the largest share is C (65%), which is nearest to O at 1.43 Å and O at 1.44 Å.", "r²SCAN": 1024.0, "HSE06": 1086.0, "PBEsol": 1016.0, "RPBE": 1001.0}], "agreement": {"margin": 10.0, "all methods": {"on_each_member's_sign": {"agree": 2, "disagree": 0}, "on_each_pair's_order": {"agree": 1, "disagree": 0}}, "HSE06 against r²SCAN": {"on_each_member's_sign": {"agree": 2, "disagree": 0}, "on_each_pair's_order": {"agree": 1, "disagree": 0}, "mean_difference": 50.5, "mean_absolute_difference_as_percent_of_the_mean_size": 5.2, "mean_absolute_difference_in_changes_between_members_as_percent_of_their_mean_size": 19.8}, "PBEsol against r²SCAN": {"on_each_member's_sign": {"agree": 2, "disagree": 0}, "on_each_pair's_order": {"agree": 1, "disagree": 0}, "mean_difference": -5.5, "mean_absolute_difference_as_percent_of_the_mean_size": 0.6, "mean_absolute_difference_in_changes_between_members_as_percent_of_their_mean_size": 4.3}, "RPBE against r²SCAN": {"on_each_member's_sign": {"agree": 2, "disagree": 0}, "on_each_pair's_order": {"agree": 1, "disagree": 0}, "mean_difference": -14.0, "mean_absolute_difference_as_percent_of_the_mean_size": 1.4, "mean_absolute_difference_in_changes_between_members_as_percent_of_their_mean_size": 15.5}}}]}